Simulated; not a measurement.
{"formula": "ZrNb3(PO4)6", "space_group": "R3", "property": "magnetic ground state among collinear orders", "method": {"name": "r²SCAN", "program": "dft", "known_error": "On insulators without a U in our tests, it told rightly whether a magnet has a net moment or is an antiferromagnet in 124 of 135, missed measured ordered moments by 0.4 μB on average, and gave an order to 9 of 22 that really have none. Its competing phases and elements may have used one too. Put on one zero, their energies agreed within 0.13 meV per atom in nine of ten, but about one magnetic run in fifty ended in another state."}, "notes": ["The moments are spins alone, and a site's is that within a sphere whose radius is about 0.4 of its atom's shortest bond. That holds only a third to three quarters of a 4d or 5d ion's spin.", "A label such as Nb2 counts that element's sites, in the structure's order."], "caution": "Some of these results are doubtful; see the notes after them.", "values": {"magnetic_order": "ferromagnetic", "kind_of_order_is_decided_in_this_method": true, "net_moment_μB_per_formula_unit": 1.0, "magnetisation_T": 0.023, "site_moments_μB": {"Nb2": 0.09, "Nb3": 0.39}, "list_of_orders": [{"order": "parallel spins", "energy_meV_per_magnetic_atom": 0}, {"order": "spins opposed in 2/3 of the Nb3–Nb3 pairs at 8.78 Å and 1/3 at 8.99 Å", "energy_meV_per_magnetic_atom": 3.1}, {"order": "spins opposed in none of the Nb3–Nb3 pairs at 8.78 Å and half at 8.99 Å", "energy_meV_per_magnetic_atom": 3.1}, {"order": "spins opposed in 2/3 of the Nb3–Nb3 pairs at 8.78 Å and 2/3 at 8.99 Å", "energy_meV_per_magnetic_atom": 3.8}]}, "structure": {"cell": {"a": 8.784, "c": 22.283}, "sites": [["Zr", "3a", 0, 0, 0.0003], ["Nb", "3a", 0, 0, 0.2186], ["Nb", "3a", 0, 0, 0.502], ["Nb", "3a", 0, 0, 0.7189], ["P", "9b", 0.0492, 0.3834, 0.7769], ["P", "9b", 0.0566, 0.6747, 0.2776], ["O", "9b", 0.0066, 0.8222, 0.5547], ["O", "9b", 0.0257, 0.8314, 0.2683], ["O", "9b", 0.0431, 0.2083, 0.056], ["O", "9b", 0.042, 0.2075, 0.7691], ["O", "9b", 0.154, 0.4728, 0.1207], ["O", "9b", 0.1596, 0.7072, 0.6172], ["O", "9b", 0.1606, 0.4748, 0.833], ["O", "9b", 0.1706, 0.7117, 0.3332]], "relaxed_in": "r²SCAN", "starting_structure": "a guess, made by putting other elements into another crystal's structure, and relaxing or resizing it with learned potentials"}, "ground_state": {"method": "r²SCAN", "program": "dft", "energy_above_hull_meV_per_atom": 0}, "notes_on_the_results": {"notes": ["By their coarse meshes of k-points, the list's energies can be several meV off.", "This is the lowest state found from six collinear starts. The list's distances and energies, per magnetic atom, are from rougher runs with fewer k-points, on the structure relaxed from parallel spins. The list leaves out further states, from +6.0 up. The atoms that count as magnetic here are 1/3 of the Nb.", "Without a U, the gap in r²SCAN of a compound with moments on an open d shell can be several times too narrow."]}}